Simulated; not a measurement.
{"material": "Cmc2₁ Y₃GaO₆(110) on Fm-3m GeTe(110)", "family": "junctions of semiconductors and insulators", "design": {"substrate": "GeTe Fm-3m", "film": "Y3GaO6", "fit": 1}, "method": "One abrupt interface between two stoichiometric slabs in vacuum, at 0 K, with the film strained to the substrate. Indices are on the axes of each space group's standard setting. Each crystal was relaxed beforehand in r²SCAN+rVV10 in VASP. The learned potential PET-MAD ranked its faces and endings, and with D3 chose the arrangement, and but for magnetic metals and some other magnets set the film's thinning and inner displacements and each slab's far face, which DFT holds as they are. r²SCAN+rVV10 in our DFT code (PAW, 480 eV, dipole correction) relaxed up to 6 Å on each side of the interface, and the same atoms of each slab alone, for up to three pairs of endings. The values are those of the pair with the highest work of separation less the cost of its two cuts, which is the potential's less what the bare slabs gain in DFT. Band edges are those of the unstrained bulk crystals in HSE06, plus any spin–orbit shift from r²SCAN in VASP, lined up by the atoms' potentials in each slab's middle, and followed to the interface along any field there.", "check_against_measurements": {"summary": "The valence offsets were compared with published measurements on 103 pairs, whatever face was measured, and the conduction offsets on 40, many of them derived from measured gaps. They were 0.91 and 0.93 eV off (root mean square). Half of the valence offsets were within 0.38 eV, but 19 missed by over 1 eV, and the worst by 3.9 eV. Sorted afterwards, those with a face that is said to be made neutral by a partly filled plane, or with a warning of a field, did no better than predicting no change, and those with a gap of over 6 eV were about 1.2 eV off. The work and the dipole are unchecked. About a fifth of the library was added after this comparison: most of its magnets, ordered alloys and semimetals, every crystal of over 24 atoms, and those with Pr, Nd or a noble gas.", "properties": {"valence offset": {"bar": "missed, with a mean error in a change of 0.92 eV, against a bar of 0.35 and 1.76 for predicting no change", "least_change_taken_as_resolved": "0.95 eV"}, "conduction offset": {"bar": "missed, with a mean error in a change of 0.70 eV, against a bar of 0.35 and 1.42 for predicting no change", "least_change_taken_as_resolved": "0.95 eV"}}}, "known_limit": "Our DFT code often warns that a k-mesh, which is shifted off Γ, lacks the crystal's symmetry. For 107 bulk crystals with that warning, the HSE06 gaps were within 0.1 eV of VASP's. Its effect on the slabs is untested.", "warnings": ["Spin–orbit coupling may close or invert GeTe's gap, which these edges don't allow for, so they may be out by a few tenths of an eV.", "Nothing tests how far the two crystals would react in time, or whether this interface could be grown. Other faces, endings or oxygen contents can give very different values."], "caution": "Some of these results are doubtful; see the notes after them.", "substrate": {"formula": "GeTe", "space_group": "Fm-3m", "lattice_lengths_A": [5.945, 5.945, 5.945], "face": "(110)", "cells_in_the_ending": 1, "outer_planes_before_relaxing": "GeTe, GeTe at 2.1 Å", "on_the_relaxed_bare_face": "each element's outermost atom lies at a depth of 0.0 Å for Te and 0.3 Å for Ge", "hse06_gap_eV": 0.28, "r2scan_rvv10_gap_without_spin_orbit_coupling_eV": 0.12, "spin_orbit_coupling_included": true, "bare_ionisation_energy_eV": 4.54, "bare_electron_affinity_eV": 4.26}, "film": {"formula": "Y3GaO6", "space_group": "Cmc2_1", "lattice_lengths_A": [8.82, 11.061, 5.396], "face": "(110)", "cells_in_the_ending": 1, "outer_planes_before_relaxing": "O, YO at 0.4 Å, GaO at 1.1 Å, YO at 1.9 Å", "on_the_relaxed_bare_face": "each element's outermost atom lies at a depth of 0.0 Å for O, 0.2 Å for Y and 0.7 Å for Ga", "note": "The lattice lengths are the unstrained crystal's, and the bare levels the strained film's.", "hse06_gap_eV": 5.43, "r2scan_rvv10_gap_without_spin_orbit_coupling_eV": 4.34, "spin_orbit_coupling_included": true, "bare_ionisation_energy_eV": 6.24, "bare_electron_affinity_eV": 0.8}, "fit": "2 cells of Y₃GaO₆(110) on 3 of GeTe(110), with [1-10] along [1-1-2], in 75.0 Å² and 186 atoms; the film is strained by +2.9% and −4.6% in the plane and +0.7% along its normal", "values": {"valence_offset_eV": -3.51, "conduction_offset_eV": 1.64, "work_of_separation_J_per_m2": 0.67, "shortest_distance_across_A": 1.95, "interface_dipole_eV": -1.82, "alignment": "straddling (type I), with the lower conduction edge in GeTe and the higher valence edge in GeTe"}, "standard_errors": {}, "definitions": {"valence_offset_eV": "The film's valence edge less the substrate's.", "conduction_offset_eV": "The film's conduction edge less the substrate's.", "work_of_separation_J_per_m2": "The energy to part the interface into two relaxed slabs, with the film still strained.", "shortest_distance_across_A": "The shortest distance between an atom of the substrate and one of the film.", "interface_dipole_eV": "How far joining raises the film's levels against the substrate's, from where a common vacuum level puts them."}, "search": ["the learned potential PET-MAD, with D3's dispersion, relaxed 32 placings, and has a work of separation of 0.73 J/m² for this one", "GeTe ends, before relaxing and in one cell of its face, in GeTe, GeTe at 2.1 Å", "Y₃GaO₆ ends, before relaxing and in one cell of its face, in O, YO at 0.4 Å, GaO at 1.1 Å, YO at 1.9 Å"], "other_endings": [], "bonding": "shortest distance across 1.95 Å (O–Ge, the film's atom first); contacts within 1.17 times their covalent radii and 0.7 Å of both atoms' shortest: O–Ge 2.7 per nm² at 1.95–2.00 Å, Y–Te 4.0 per nm² at 3.19–3.62 Å, Y–Ge 1.3 per nm² at 3.61 Å", "structure": {"cell_A": [[4.204, 5.945, 0.0], [-8.407, 5.945, 0.0], [0.0, 0.0, 57.6]], "symbols": "Ge Te Ge Te Ge Te Ge Te Ge Te Ge Te Ge Te Ge Te Ge Te Ge Te Ge Te Ge Te Ge Te Ge Te Ge Te Ge Te Ge Te Ge Te Ge Te Ge Te Ge Te Ge Te Ge Te Ge Te Ge Te Ge Te Ge Te Ge Te Ge Te Ge Te Ge Te Ge Te Ge Te O Y O Ga O Y O O Y O O Y O O Y O Ga O Y O O Y O Ga O Y O O Y O O Y O O Y O Ga O Y O O Y O Ga O Y O O Y O O Y O O Y O Ga O Y O O Y O Ga O Y O O Y O O Y O O Y O Ga O Y O O Y O Ga O Y O O Y O O Y O O Y O Ga O Y O O Y O Ga O Y O O Y O O Y O O Y O Ga O Y O", "substrate_atoms": 66, "positions_from_the_learned_potential_A": [[-4.2, 6.12, 7.41], [-4.2, 8.83, 7.12], [-2.1, 8.98, 9.01], [-2.1, 5.88, 9.25], [-4.2, 6.14, 11.53], [-4.2, 8.86, 11.45], [-2.1, 8.92, 13.49], [-2.1, 5.94, 13.49], [-4.2, 5.94, 15.59], [-4.2, 8.92, 15.59], [-2.1, 8.92, 17.69], [-2.1, 5.94, 17.69], [-4.2, 5.94, 19.79], [-4.2, 8.92, 19.79], [-2.1, 8.92, 21.89], [-2.1, 5.94, 21.89], [-4.1, 5.85, 24.04], [-4.25, 8.98, 23.97], [-2.15, 8.8, 26.17], [-2.19, 6.02, 26.26], [-4.3, 5.68, 28.02], [-4.15, 9.02, 28.03], [0.0, 0.17, 7.41], [0.0, 2.89, 7.12], [2.11, 3.04, 9.01], [-6.3, 5.88, 9.25], [0.0, 0.19, 11.53], [-0.0, 2.92, 11.45], [-6.31, 8.92, 13.49], [-6.31, 5.94, 13.49], [0.0, 0.0, 15.59], [0.0, 2.97, 15.59], [2.1, 2.97, 17.69], [-6.31, 5.94, 17.69], [0.0, 0.0, 19.79], [0.0, 2.97, 19.79], [2.1, 2.97, 21.89], [-6.31, 5.94, 21.89], [4.09, 5.82, 23.98], [0.0, 3.01, 23.89], [-6.26, 8.85, 26.27], [-6.31, 6.01, 26.11], [4.07, 5.79, 27.94], [0.48, 2.91, 28.75], [0.0, 6.12, 7.41], [0.0, 8.83, 7.12], [-2.1, 3.04, 9.01], [2.1, 5.88, 9.25], [0.0, 6.14, 11.53], [-0.0, 8.86, 11.45], [-2.1, 2.97, 13.49], [2.1, 5.94, 13.49], [0.0, 5.94, 15.59], [-0.0, 8.92, 15.59], [-2.1, 2.97, 17.69], [2.1, 5.94, 17.69], [0.0, 5.94, 19.79], [-0.0, 8.92, 19.79], [-2.1, 2.97, 21.89], [2.1, 5.94, 21.89], [-0.02, 5.74, 23.87], [-4.11, 3.05, 24.0], [-2.28, 2.84, 26.16], [2.08, 5.99, 26.04], [1.67, 5.24, 29.71], [-0.05, 8.92, 28.16], [1.12, 2.71, 50.48], [-0.61, 1.38, 50.24], [3.09, 5.25, 50.26], [1.54, 4.38, 49.8], [0.17, 5.5, 49.45], [-1.76, 4.61, 48.82], [-1.96, 2.3, 48.96], [0.32, 0.94, 48.39], [-4.1, 10.53, 48.32], [2.16, 3.74, 48.08], [-0.76, 4.05, 46.94], [-0.96, 1.66, 46.77], [1.17, 6.69, 46.56], [3.45, 5.46, 46.26], [1.41, 4.55, 46.15], [0.99, 2.32, 45.54], [-1.66, 4.39, 45.38], [-1.82, 2.64, 44.78], [0.37, 7.58, 44.64], [-0.28, 5.04, 44.3], [2.29, 4.2, 43.76], [0.11, 2.75, 43.43], [-0.18, 0.53, 43.29], [2.43, 5.73, 42.69], [1.08, 6.92, 42.54], [-0.89, 5.78, 41.97], [-1.07, 3.54, 41.79], [1.23, 2.32, 41.56], [-7.37, 5.97, 41.28], [3.02, 4.99, 41.09], [0.16, 5.4, 40.03], [-0.01, 3.0, 39.84], [-2.11, 2.05, 39.57], [0.18, 0.84, 39.34], [2.32, 5.86, 39.16], [1.92, 3.64, 38.58], [-0.72, 5.72, 38.44], [-0.88, 3.96, 37.84], [-2.9, 2.96, 37.7], [0.66, 6.37, 37.36], [3.23, 5.53, 36.82], [1.05, 4.08, 36.49], [0.76, 1.85, 36.35], [-0.85, 1.12, 35.78], [-2.21, 2.3, 35.56], [0.01, 7.1, 35.04], [-0.17, 4.84, 34.87], [2.15, 3.65, 34.58], [-6.43, 7.29, 34.36], [-0.27, 0.36, 34.18], [1.07, 6.65, 33.12], [0.92, 4.33, 32.93], [-1.11, 3.47, 32.63], [1.08, 2.11, 32.33], [-1.03, 1.27, 32.34], [2.75, 5.02, 31.37], [0.2, 7.18, 31.52], [0.09, 5.43, 30.8], [-1.88, 4.11, 30.69], [-2.52, 2.02, 30.78], [-3.08, 5.68, 50.48], [-4.81, 4.35, 50.24], [-1.11, 8.23, 50.26], [-2.66, 7.35, 49.8], [-4.04, 8.48, 49.45], [-5.97, 7.58, 48.82], [-6.16, 5.27, 48.96], [-3.88, 3.92, 48.39], [0.1, 7.56, 48.32], [-2.04, 6.71, 48.08], [-4.96, 7.02, 46.94], [-5.16, 4.63, 46.77], [-3.03, 9.66, 46.56], [-0.76, 8.43, 46.26], [-2.8, 7.52, 46.15], [-3.22, 5.29, 45.54], [-5.86, 7.36, 45.38], [-6.02, 5.61, 44.78], [-3.83, 10.55, 44.64], [-4.48, 8.01, 44.3], [-1.91, 7.18, 43.76], [-4.09, 5.73, 43.43], [-4.38, 3.5, 43.29], [-1.77, 8.7, 42.69], [-3.12, 9.89, 42.54], [-5.09, 8.76, 41.97], [-5.28, 6.51, 41.79], [-2.97, 5.29, 41.56], [-3.17, 3.0, 41.28], [-1.18, 7.96, 41.09], [-4.04, 8.38, 40.03], [-4.22, 5.97, 39.84], [-6.32, 5.02, 39.57], [-4.03, 3.81, 39.34], [-1.88, 8.84, 39.16], [-2.28, 6.61, 38.58], [-4.93, 8.69, 38.44], [-5.09, 6.93, 37.84], [-7.1, 5.93, 37.7], [-3.55, 9.34, 37.36], [-0.98, 8.5, 36.82], [-3.16, 7.05, 36.49], [-3.45, 4.82, 36.35], [-5.04, 4.09, 35.77], [-6.41, 5.26, 35.59], [-4.16, 10.07, 35.03], [-4.34, 7.85, 34.87], [-2.07, 6.58, 34.55], [-2.27, 4.35, 34.31], [-4.44, 3.37, 34.17], [-3.22, 9.72, 33.05], [-3.3, 7.33, 32.82], [-5.34, 6.34, 32.74], [-3.16, 5.08, 32.07], [-5.31, 4.2, 32.29], [-1.36, 7.99, 31.72], [-4.0, 10.03, 31.34], [-4.34, 8.29, 31.04], [-6.13, 7.17, 30.81], [-6.81, 5.08, 30.67]], "relaxed_positions_A": [[-4.2, 6.12, 7.41], [-4.2, 8.83, 7.12], [-2.1, 8.98, 9.01], [-2.1, 5.88, 9.25], [-4.2, 6.14, 11.53], [-4.2, 8.86, 11.45], [-2.1, 8.92, 13.49], [-2.1, 5.94, 13.49], [-4.2, 5.94, 15.59], [-4.2, 8.92, 15.59], [-2.1, 8.92, 17.69], [-2.1, 5.94, 17.69], [-4.2, 5.94, 19.79], [-4.2, 8.92, 19.79], [-2.1, 8.92, 21.89], [-2.1, 5.94, 21.89], [-4.12, 5.79, 24.01], [-4.23, 8.94, 23.98], [-2.17, 8.78, 26.18], [-2.19, 5.97, 26.27], [-4.31, 5.69, 27.99], [-4.18, 9.03, 28.03], [0.0, 0.17, 7.41], [0.0, 2.89, 7.12], [2.11, 3.04, 9.01], [-6.3, 5.88, 9.25], [0.0, 0.19, 11.53], [-0.0, 2.92, 11.45], [-6.31, 8.92, 13.49], [-6.31, 5.94, 13.49], [0.0, 0.0, 15.59], [0.0, 2.97, 15.59], [2.1, 2.97, 17.69], [-6.31, 5.94, 17.69], [0.0, 0.0, 19.79], [0.0, 2.97, 19.79], [2.1, 2.97, 21.89], [-6.31, 5.94, 21.89], [4.09, 5.79, 23.97], [-0.01, 2.98, 23.92], [-6.26, 8.83, 26.26], [-6.32, 5.99, 26.09], [4.04, 5.81, 27.89], [0.45, 2.82, 28.75], [0.0, 6.12, 7.41], [0.0, 8.83, 7.12], [-2.1, 3.04, 9.01], [2.1, 5.88, 9.25], [0.0, 6.14, 11.53], [-0.0, 8.86, 11.45], [-2.1, 2.97, 13.49], [2.1, 5.94, 13.49], [0.0, 5.94, 15.59], [0.0, 8.92, 15.59], [-2.1, 2.97, 17.69], [2.1, 5.94, 17.69], [0.0, 5.94, 19.79], [0.0, 8.92, 19.79], [-2.1, 2.97, 21.89], [2.1, 5.94, 21.89], [-0.01, 5.71, 23.85], [-4.14, 2.98, 24.01], [-2.29, 2.84, 26.13], [2.04, 5.98, 26.02], [1.7, 5.16, 29.66], [-0.04, 8.95, 28.17], [1.13, 2.68, 50.45], [-0.6, 1.36, 50.21], [3.1, 5.23, 50.23], [1.55, 4.36, 49.77], [0.17, 5.48, 49.42], [-1.75, 4.59, 48.8], [-1.95, 2.27, 48.94], [0.33, 0.92, 48.36], [-4.09, 10.51, 48.29], [2.17, 3.71, 48.05], [-0.75, 4.02, 46.91], [-0.95, 1.64, 46.74], [1.18, 6.67, 46.53], [3.45, 5.43, 46.23], [1.41, 4.53, 46.12], [0.99, 2.3, 45.51], [-1.65, 4.37, 45.35], [-1.81, 2.61, 44.75], [0.38, 7.56, 44.61], [-0.27, 5.02, 44.28], [2.3, 4.18, 43.73], [0.12, 2.73, 43.4], [-0.17, 0.5, 43.26], [2.44, 5.7, 42.66], [1.09, 6.89, 42.51], [-0.88, 5.76, 41.94], [-1.06, 3.52, 41.76], [1.24, 2.3, 41.53], [-7.36, 5.94, 41.25], [3.03, 4.96, 41.06], [0.17, 5.38, 40.01], [-0.01, 2.97, 39.82], [-2.11, 2.02, 39.54], [0.18, 0.81, 39.31], [2.33, 5.84, 39.13], [1.93, 3.62, 38.56], [-0.71, 5.69, 38.41], [-0.88, 3.94, 37.81], [-2.89, 2.93, 37.67], [0.67, 6.34, 37.33], [3.23, 5.5, 36.79], [1.05, 4.05, 36.46], [0.76, 1.83, 36.32], [-0.84, 1.09, 35.74], [-2.2, 2.27, 35.55], [0.02, 7.07, 34.99], [-0.15, 4.82, 34.84], [2.16, 3.62, 34.57], [-6.42, 7.26, 34.32], [-0.26, 0.34, 34.15], [1.1, 6.62, 33.09], [0.95, 4.3, 32.9], [-1.08, 3.43, 32.61], [1.11, 2.08, 32.31], [-1.0, 1.24, 32.28], [2.76, 4.96, 31.35], [0.22, 7.13, 31.48], [0.11, 5.39, 30.76], [-1.87, 4.1, 30.67], [-2.51, 2.02, 30.78], [-3.08, 5.66, 50.45], [-4.81, 4.33, 50.21], [-1.1, 8.2, 50.23], [-2.65, 7.33, 49.77], [-4.03, 8.45, 49.42], [-5.96, 7.56, 48.8], [-6.16, 5.25, 48.94], [-3.87, 3.89, 48.36], [0.11, 7.54, 48.29], [-2.03, 6.68, 48.05], [-4.95, 6.99, 46.91], [-5.16, 4.61, 46.74], [-3.03, 9.64, 46.53], [-0.75, 8.41, 46.23], [-2.79, 7.5, 46.12], [-3.21, 5.27, 45.51], [-5.85, 7.34, 45.35], [-6.02, 5.59, 44.75], [-3.83, 10.53, 44.61], [-4.47, 7.99, 44.28], [-1.91, 7.15, 43.73], [-4.08, 5.7, 43.4], [-4.37, 3.47, 43.26], [-1.76, 8.68, 42.66], [-3.11, 9.87, 42.51], [-5.09, 8.73, 41.94], [-5.27, 6.49, 41.76], [-2.96, 5.27, 41.53], [-3.16, 2.97, 41.25], [-1.17, 7.94, 41.06], [-4.03, 8.35, 40.01], [-4.21, 5.94, 39.82], [-6.31, 4.99, 39.54], [-4.02, 3.79, 39.31], [-1.88, 8.81, 39.13], [-2.27, 6.59, 38.56], [-4.92, 8.66, 38.41], [-5.08, 6.91, 37.81], [-7.09, 5.91, 37.67], [-3.54, 9.32, 37.33], [-0.97, 8.48, 36.79], [-3.15, 7.03, 36.46], [-3.44, 4.8, 36.32], [-5.03, 4.07, 35.74], [-6.4, 5.24, 35.58], [-4.15, 10.04, 35.0], [-4.33, 7.83, 34.85], [-2.06, 6.55, 34.56], [-2.26, 4.32, 34.27], [-4.43, 3.34, 34.14], [-3.2, 9.69, 33.03], [-3.28, 7.29, 32.81], [-5.33, 6.29, 32.72], [-3.13, 5.04, 32.09], [-5.29, 4.16, 32.24], [-1.35, 7.92, 31.74], [-3.98, 9.98, 31.31], [-4.32, 8.23, 31.03], [-6.11, 7.12, 30.78], [-6.81, 5.05, 30.66]], "largest_force_eV_per_A": 0.018}, "notes_on_the_results": {"warnings": ["The joined cell has rearranged, moving an atom of Ge in GeTe by 2.4 Å, and another search could end elsewhere."]}, "run_times": ["structure search with the learned potential PET-MAD and D3 (186 atoms): 315 s on 16 vCPUs (Intel Xeon).", "r²SCAN+rVV10 potentials and edges of a bulk crystal in our DFT code, 2 runs (2 to 20 atoms): 3 to 9 s each on 16 vCPUs (AMD EPYC).", "HSE06 band edges of a bulk crystal in our DFT code (2 atoms): 5 s on 16 vCPUs (AMD EPYC).", "HSE06 band edges of a bulk crystal in our DFT code (20 atoms): 7 s on 60 vCPUs (AMD EPYC).", "r²SCAN+rVV10 relaxation of a slab in our DFT code, 3 runs (66 to 186 atoms): 104 to 1,466 s each on 16 vCPUs (Intel Xeon).", "r²SCAN+rVV10 single point of a slab in our DFT code, 3 runs (66 to 186 atoms): 68 to 536 s each on 16 vCPUs (Intel Xeon)."]}